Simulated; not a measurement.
{"property": "local vibrational modes of a defect", "host": "wurtzite AlN", "formula": "AlN", "defect": "O on a site of N paired with Ti on a site of Al", "symbol": "O_N–Ti_Al", "charge": "-1", "space_group_of_the_host": "P6_3mc", "series": ["Local modes of O on a site of N paired with another defect, in wurtzite AlN", "Local modes of O_N–Ti_Al in wurtzite AlN, by charge", "Local modes of O_N–Ti_Al(-1) across hosts"], "method": "Every value is calculated by DFT, and not measured, in the plane-wave PAW program VASP 6.6.1, and is in the meta-GGA r²SCAN unless it's under another method's name. The cell has 72 sites, on the lattice of r²SCAN in our DFT code, with one mean-value k-point, a cutoff of 500 eV and the PAW files Al, N_GW_new, O_GW_new and Ti_sv_GW. Its charge has a uniform background, and its forces no correction for that. Each run began with a rough one in PBEsol, from neutral atoms, whose mismatch in charge can set off a BRMIX warning there. The form and spin that it starts from were the lowest at this charge in HSE06, in a search of many sites, shapes and spins in our DFT code, on an earlier build, in which this charge is stable for some Fermi levels. That leaves out states whose carrier spreads into the host's bands. Such a search misses a lower form in about 4% of cases. r²SCAN relaxed that start, and moved the light atom (O#1) by ±0.02 Å along three axes. The other force constants began as the perfect supercell's in r²SCAN, with guessed springs for new bonds. Those that a local mode needs were then calculated, by further moves along it, until at least 95% of it lay along calculated moves. That analysis is by our own code. To compare methods, the screened hybrid HSE06 and the GGAs PBEsol and RPBE were each set to relax the defect in that cell, and to move one light atom there along its stiffest axis. All keep that one lattice. Each method's own would change its values. There is no dispersion term, spin–orbit coupling, temperature or zero-point expansion of the lattice.", "lab_check": "For modes of heavier atoms, r²SCAN passed a check against 45 measured lines in semiconductors, with none in an oxide. It found no mode for one. Its harmonic values of the rest were 2.0% off on average and 9% at worst, and its changes between defects in one host were 8% off, with the right sign in 269 of the 270 that were over 3%. HSE06 was about 2% off, and PBEsol and RPBE 3 to 4% too low. Over both H and heavier atoms, 45 isotope shifts were 4.6% off. Most of the measured lines were read in abstracts, reviews and tables, and no mode in a gap of the host's bands was among them.", "known_error": "In 95 defects in oxides, nitrides and other crystals with wide gaps, a cell of about twice this size changed local modes by 0.5% on average and 2.6% at most, but for one that relaxed otherwise. A 2×2×2 k-mesh changed those of about 120 defects by 0.2% on average and 3% at most. Harder PAW files at 950 eV changed 115 defects' modes by 0.5% on average and 7% at most. Moving every atom changed three defects' by at most 0.2%. A mode near a band's edge can count as local in one cell and not in another, and one can be missed if it's weakly localised, above all in a gap, or if it lies mostly on a displaced neighbour. Under 1,000 cm⁻¹ HSE06's values, which come from its forces, are now and then rough. ", "definitions": "A local mode here lies outside the perfect crystal's phonon bands (over 1% above their top, or in a gap and 2.5% clear of them), and has at least 30% of its kinetic energy on the light atoms and their neighbours. The defect's other atoms may have modes of their own, which are given apart, and only where they were calculated and lie over 2% above the bands. The point group is that of the atoms within about 3 Å of the defect, to 0.05 Å. Modes that it makes degenerate are given as one, at their mean, since the cell's shape and its k-points can split them, and can lower the point group too. Wavenumbers are harmonic unless they're called anharmonic, and are for each element's commonest isotope. Whether a mode shows in infrared absorption or Raman scattering isn't calculated. A light atom's force constants and own wavenumbers are with every other atom held, along its three principal axes, and aren't lines of a spectrum. Its quartiles are those of the wavenumbers among which its kinetic energy along that axis is shared once all atoms move. Inside the host's bands these are rough, since they rest mostly on the perfect crystal's force constants, and are no sharp lines. A small v is a vacancy.", "structure_in_r²SCAN": {"shape": "One O lies 0.45 Å from a 4-fold site of N, with 3 Al at 1.79 to 1.89 Å and 1 Ti at 2.16 Å. One Ti lies on a 4-fold site of Al, with 3 N at 2.04 to 2.24 Å and 1 O at 2.16 Å. Those two atoms are 2.16 Å apart.", "point_group": "C1", "atoms_Å": {"O#1": "0.000 0.000 0.000", "Al#2": "-0.249 1.612 0.742", "Al#3": "-0.261 -0.304 -1.811", "Al#4": "1.192 -1.268 0.740", "Ti#5": "-1.670 -1.283 0.499"}, "largest_force_left_eV/Å": 0.008}, "electrons_in_r²SCAN": {"net_spin_μB": 3, "moments_in_the_atoms'_spheres_μB": {"O#1": 0.06, "Ti#5": 1.47}, "least_gap_within_one_spin_at_the_k_point_eV": 1.22, "energies_of_other_net_spins_above_it_unrelaxed_eV": {"1 μB": 0.28, "5 μB": 5.14}}, "top_of_the_host's_phonon_bands_in_r²SCAN": "898 cm⁻¹, from the force constants of a perfect cell of 160 sites. Those lack the long-range field of the longest longitudinal optical waves, which may lie higher, or in a gap. Without that field a gap among the optical bands can also close, and a mode in it then isn't listed.", "local_modes": "In r²SCAN none was found about O#1, whose motion is shared among the host's own modes, or only weakly localised.", "light_atoms_in_r²SCAN": [{"atom": "O#1", "neighbours_Å": {"Al#2": 1.792, "Al#3": 1.855, "Al#4": 1.891, "Ti#5": 2.164}, "principal_axes": [{"axis": "-0.03 0.93 0.36", "force_constant_eV/Å²": 22.0, "own_wavenumber_cm⁻¹": 611, "quartiles_cm⁻¹": [460, 670, 710]}, {"axis": "-0.08 0.35 -0.93", "force_constant_eV/Å²": 12.8, "own_wavenumber_cm⁻¹": 467, "quartiles_cm⁻¹": [330, 510, 530]}, {"axis": "1.00 0.06 -0.06", "force_constant_eV/Å²": 10.8, "own_wavenumber_cm⁻¹": 429, "quartiles_cm⁻¹": [370, 440, 470]}]}], "own_wavenumber_of_O#1_along_its_stiffest_axis": {"by_method_cm⁻¹": {"r²SCAN": 611, "HSE06": 597, "PBEsol": 596, "RPBE": 605}, "methods'_range_as_%_of_their_mean": 2.6}, "bonds_by_method_Å": {"mean from O#1 to Al#2 and Al#3": {"r²SCAN": 1.824, "HSE06": 1.823, "PBEsol": 1.836, "RPBE": 1.837}}, "host_crystal": {"primitive_cell_Å": ["3.1071 0.0000 0.0000", "-1.5536 2.6908 0.0000", "0.0000 0.0000 4.9789"], "supercell_matrices": {"72 sites": [[-3, -1, -1], [3, 1, -1], [0, -3, 1]]}}, "run_times": ["r²SCAN relaxation, force constants and local modes, in VASP, in the small cell (72 atoms): 752 s on 16 vCPUs (AMD EPYC).", "HSE06 relaxation and displacements, in VASP, in the small cell (72 atoms): 2,565 s on 32 vCPUs (AMD EPYC).", "PBEsol relaxation and displacements, in VASP, in the small cell (72 atoms): 589 s on 16 vCPUs (AMD EPYC).", "RPBE relaxation and displacements, in VASP, in the small cell (72 atoms): 335 s on 16 vCPUs (AMD EPYC).", "r²SCAN single point at another spin, in VASP, in the small cell (72 atoms): 131 s on 16 vCPUs (AMD EPYC).", "r²SCAN single point at another spin, in VASP, in the small cell, begun again by direct minimisation as density mixing had failed (72 atoms): 890 s on 16 vCPUs (AMD EPYC)."]}